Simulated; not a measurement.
{"series": "Vacancies, alone or with a guest, diffusing along the coincidence interface of Pnma NiSi(010) with Ta-terminated WC-type TaN(0001)", "what_changes": "the moving element", "about": "These values are gathered from the members' own records, and the series may have further members that aren't given here. A pair of members is compared in the methods that have both. The methods disagree on it if two put it in opposite orders, each by more than any stated margin, and it's otherwise too close to tell if one is within that margin. Signs are counted likewise. A percentage is null where the mean size is within the margin. Agreement between methods doesn't show that they're right.", "quantities": [{"quantity": "migration barrier in the easiest direction, in eV", "methods_and_checks": ["r²SCAN forms and saddles in the DFT code, from a learned potential's search, with the other methods as single points on those structures, scaled to their own lattices. They're at 0 K, with one defect in a small periodic cell. Each migration barrier counts from the lowest state in its own cell, so an interface that binds the mover can have a higher one than the crystal and still carry more. A migration barrier leaves out the cost of forming the defect. Antisites weren't sought beside a guest, while one of the host's own defects stands for any small group that was found with that atom less or more. Guests weren't tried inside the liner or cap. This sort missed its lab check, of activation energies along wires' interfaces. Differences between liners or caps were off by 0.39 eV, or 128% of their measured size. Real liners and caps are often amorphous, and ours are crystals. The clean interface already has Si near a site of the crystal's Ni (1.1 Å from the plane). Sites here are named by their atoms in the clean cell. So a guest or vacancy in such an atom's place is really on the other sublattice, and its binding includes that antisite's removal, while the other element in its place restores the crystal's order."], "members": [{"member": "the Si vacancy", "note": "At the interface its lowest form is Ni on Si, Si on Ni and an empty site of Si, which in r²SCAN is 0.14 eV under the lowest listed one with no antisite.", "r²SCAN": 1.37, "PBEsol": 1.33, "RPBE": 1.2}, {"member": "the Ni vacancy", "r²SCAN": 1.63, "PBEsol": 1.61, "RPBE": 1.38}], "agreement": {"margin": 0.05, "all methods": {"on_each_member's_sign": {"agree": 2, "disagree": 0}, "on_each_pair's_order": {"agree": 1, "disagree": 0}}, "PBEsol against r²SCAN": {"on_each_member's_sign": {"agree": 2, "disagree": 0}, "on_each_pair's_order": {"agree": 1, "disagree": 0}, "mean_difference": -0.03, "mean_absolute_difference_as_percent_of_the_mean_size": 2.0, "mean_absolute_difference_in_changes_between_members_as_percent_of_their_mean_size": 7.7}, "RPBE against r²SCAN": {"on_each_member's_sign": {"agree": 2, "disagree": 0}, "on_each_pair's_order": {"agree": 1, "disagree": 0}, "mean_difference": -0.21, "mean_absolute_difference_as_percent_of_the_mean_size": 14.0, "mean_absolute_difference_in_changes_between_members_as_percent_of_their_mean_size": 30.8}}}, {"quantity": "segregation energy of the lowest state, in eV (negative where it's bound)", "methods_and_checks": ["r²SCAN forms and saddles in the DFT code, from a learned potential's search, with the other methods as single points on those structures, scaled to their own lattices. They're at 0 K, with one defect in a small periodic cell. Each migration barrier counts from the lowest state in its own cell, so an interface that binds the mover can have a higher one than the crystal and still carry more. A migration barrier leaves out the cost of forming the defect. Antisites weren't sought beside a guest, while one of the host's own defects stands for any small group that was found with that atom less or more. Guests weren't tried inside the liner or cap. This sort missed its lab check, of activation energies along wires' interfaces. Differences between liners or caps were off by 0.39 eV, or 128% of their measured size. Real liners and caps are often amorphous, and ours are crystals. The clean interface already has Si near a site of the crystal's Ni (1.1 Å from the plane). Sites here are named by their atoms in the clean cell. So a guest or vacancy in such an atom's place is really on the other sublattice, and its binding includes that antisite's removal, while the other element in its place restores the crystal's order."], "members": [{"member": "the Si vacancy", "note": "At the interface its lowest form is Ni on Si, Si on Ni and an empty site of Si, which in r²SCAN is 0.14 eV under the lowest listed one with no antisite.", "r²SCAN": -0.95, "PBEsol": -0.97, "RPBE": -0.76}, {"member": "the Ni vacancy", "r²SCAN": -1.1, "PBEsol": -1.03, "RPBE": -0.95}], "agreement": {"margin": 0.05, "all methods": {"on_each_member's_sign": {"agree": 2, "disagree": 0}, "on_each_pair's_order": {"agree": 1, "disagree": 0}}, "PBEsol against r²SCAN": {"on_each_member's_sign": {"agree": 2, "disagree": 0}, "on_each_pair's_order": {"agree": 1, "disagree": 0}, "mean_difference": 0.025, "mean_absolute_difference_as_percent_of_the_mean_size": 4.4, "mean_absolute_difference_in_changes_between_members_as_percent_of_their_mean_size": 60.0}, "RPBE against r²SCAN": {"on_each_member's_sign": {"agree": 2, "disagree": 0}, "on_each_pair's_order": {"agree": 1, "disagree": 0}, "mean_difference": 0.17, "mean_absolute_difference_as_percent_of_the_mean_size": 16.6, "mean_absolute_difference_in_changes_between_members_as_percent_of_their_mean_size": 26.7}}}, {"quantity": "migration barrier in the easiest direction less the perfect crystal's, in eV", "methods_and_checks": ["r²SCAN forms and saddles in the DFT code, from a learned potential's search, with the other methods as single points on those structures, scaled to their own lattices. They're at 0 K, with one defect in a small periodic cell. Each migration barrier counts from the lowest state in its own cell, so an interface that binds the mover can have a higher one than the crystal and still carry more. A migration barrier leaves out the cost of forming the defect. Antisites weren't sought beside a guest, while one of the host's own defects stands for any small group that was found with that atom less or more. Guests weren't tried inside the liner or cap. This sort missed its lab check, of activation energies along wires' interfaces. Differences between liners or caps were off by 0.39 eV, or 128% of their measured size. Real liners and caps are often amorphous, and ours are crystals. The clean interface already has Si near a site of the crystal's Ni (1.1 Å from the plane). Sites here are named by their atoms in the clean cell. So a guest or vacancy in such an atom's place is really on the other sublattice, and its binding includes that antisite's removal, while the other element in its place restores the crystal's order."], "members": [{"member": "the Si vacancy", "note": "At the interface its lowest form is Ni on Si, Si on Ni and an empty site of Si, which in r²SCAN is 0.14 eV under the lowest listed one with no antisite.", "r²SCAN": 0.41, "PBEsol": 0.38, "RPBE": 0.31}, {"member": "the Ni vacancy", "r²SCAN": -0.48, "PBEsol": -0.4, "RPBE": -0.44}], "agreement": {"margin": 0.05, "all methods": {"on_each_member's_sign": {"agree": 2, "disagree": 0}, "on_each_pair's_order": {"agree": 1, "disagree": 0}}, "PBEsol against r²SCAN": {"on_each_member's_sign": {"agree": 2, "disagree": 0}, "on_each_pair's_order": {"agree": 1, "disagree": 0}, "mean_difference": 0.025, "mean_absolute_difference_as_percent_of_the_mean_size": 12.4, "mean_absolute_difference_in_changes_between_members_as_percent_of_their_mean_size": 12.4}, "RPBE against r²SCAN": {"on_each_member's_sign": {"agree": 2, "disagree": 0}, "on_each_pair's_order": {"agree": 1, "disagree": 0}, "mean_difference": -0.03, "mean_absolute_difference_as_percent_of_the_mean_size": 15.7, "mean_absolute_difference_in_changes_between_members_as_percent_of_their_mean_size": 15.7}}}, {"quantity": "activation energy of that mover's dilute flux in the easiest direction less the perfect crystal's, in eV (with the segregation energy counted)", "methods_and_checks": ["r²SCAN forms and saddles in the DFT code, from a learned potential's search, with the other methods as single points on those structures, scaled to their own lattices. They're at 0 K, with one defect in a small periodic cell. Each migration barrier counts from the lowest state in its own cell, so an interface that binds the mover can have a higher one than the crystal and still carry more. A migration barrier leaves out the cost of forming the defect. Antisites weren't sought beside a guest, while one of the host's own defects stands for any small group that was found with that atom less or more. Guests weren't tried inside the liner or cap. This sort missed its lab check, of activation energies along wires' interfaces. Differences between liners or caps were off by 0.39 eV, or 128% of their measured size. Real liners and caps are often amorphous, and ours are crystals. The clean interface already has Si near a site of the crystal's Ni (1.1 Å from the plane). Sites here are named by their atoms in the clean cell. So a guest or vacancy in such an atom's place is really on the other sublattice, and its binding includes that antisite's removal, while the other element in its place restores the crystal's order."], "members": [{"member": "the Si vacancy", "note": "At the interface its lowest form is Ni on Si, Si on Ni and an empty site of Si, which in r²SCAN is 0.14 eV under the lowest listed one with no antisite.", "r²SCAN": -0.55, "PBEsol": -0.59, "RPBE": -0.45}, {"member": "the Ni vacancy", "r²SCAN": -1.58, "PBEsol": -1.44, "RPBE": -1.39}], "agreement": {"margin": 0.05, "all methods": {"on_each_member's_sign": {"agree": 2, "disagree": 0}, "on_each_pair's_order": {"agree": 1, "disagree": 0}}, "PBEsol against r²SCAN": {"on_each_member's_sign": {"agree": 2, "disagree": 0}, "on_each_pair's_order": {"agree": 1, "disagree": 0}, "mean_difference": 0.05, "mean_absolute_difference_as_percent_of_the_mean_size": 8.5, "mean_absolute_difference_in_changes_between_members_as_percent_of_their_mean_size": 17.5}, "RPBE against r²SCAN": {"on_each_member's_sign": {"agree": 2, "disagree": 0}, "on_each_pair's_order": {"agree": 1, "disagree": 0}, "mean_difference": 0.145, "mean_absolute_difference_as_percent_of_the_mean_size": 13.6, "mean_absolute_difference_in_changes_between_members_as_percent_of_their_mean_size": 8.7}}}]}